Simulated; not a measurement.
{"formula": "Y4RuZn3", "space_group": "Pmmm", "property": "Bader charges", "method": {"name": "r²SCAN, with Bader's analysis of the density", "program": "our DFT code", "known_error": "In our tests on over 100 crystals, our DFT code's and VASP's mean charges of an element differed by 0.01 e in the median, and by about 0.3 e at most, in perchlorates, where our DFT code's match a calculation with all the electrons."}, "notes": ["A Bader charge is not an oxidation state: in a salt it's usually smaller, and in an alloy it also counts how the atoms share the space.", "Our own script averages the atoms' charges, and gives any maximum of the density on a bond between two like atoms of a non-metal or metalloid to those atoms.", "Electrons between the atoms, as in an electride, count as an atom's unless the density has a maximum there."], "structure": {"cell": {"a": 3.509, "b": 4.999, "c": 9.944}, "sites": [["Y", "1a", 0, 0, 0], ["Y", "1c", 0, 0, 0.5], ["Y", "2r", 0, 0.5, 0.2345], ["Ru", "1f", 0.5, 0.5, 0], ["Zn", "1h", 0.5, 0.5, 0.5], ["Zn", "2s", 0.5, 0, 0.2512]], "relaxed_in": "r²SCAN", "starting_structure": "a guess, made by putting other elements into another crystal's structure, and relaxing or resizing it with learned potentials"}, "values": {"mean_charges_e": {"Y": 1.49, "Ru": -2.02, "Zn": -1.32}, "mean_basin_volumes_Å3": {"Y": 16.7, "Ru": 29.4, "Zn": 26.1}}, "ground_state": {"method": "r²SCAN", "program": "our DFT code", "energy_above_hull_meV_per_atom": 10, "magnetic_order": "none"}, "run_times": {"this_property": ["Our DFT code, r²SCAN single point with Bader charges (8 atoms, 512 k-points): 38 s on 4 vCPUs (AMD EPYC)."]}}